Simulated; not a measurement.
{"material": "Cmc2₁ Y₃GaO₆(110) on P4₂/mnm GeO₂(100)", "family": "junctions of semiconductors and insulators", "design": {"substrate": "GeO2", "film": "Y3GaO6", "fit": 1}, "method": "One abrupt interface between two stoichiometric slabs in vacuum, at 0 K, with the film strained to the substrate. Indices are on the axes of each space group's standard setting. Each crystal was relaxed beforehand in r²SCAN+rVV10 in VASP. The learned potential PET-MAD ranked its faces and endings, and with D3 chose the arrangement, and but for magnetic metals and some other magnets set the film's thinning and inner displacements and each slab's far face, which DFT holds as they are. r²SCAN+rVV10 in our DFT code (PAW, 480 eV, dipole correction) relaxed up to 6 Å on each side of the interface, and the same atoms of each slab alone, for up to three pairs of endings. The values are those of the pair with the highest work of separation less the cost of its two cuts, which is the potential's less what the bare slabs gain in DFT. Band edges are those of the unstrained bulk crystals in HSE06, plus any spin–orbit shift from r²SCAN in VASP, lined up by the atoms' potentials in each slab's middle, and followed to the interface along any field there.", "check_against_measurements": {"summary": "The valence offsets were compared with published measurements on 103 pairs, whatever face was measured, and the conduction offsets on 40, many of them derived from measured gaps. They were 0.91 and 0.93 eV off (root mean square). Half of the valence offsets were within 0.38 eV, but 19 missed by over 1 eV, and the worst by 3.9 eV. Sorted afterwards, those with a face that is said to be made neutral by a partly filled plane, or with a warning of a field, did no better than predicting no change, and those with a gap of over 6 eV were about 1.2 eV off. The work and the dipole are unchecked. About a fifth of the library was added after this comparison: most of its magnets, ordered alloys and semimetals, every crystal of over 24 atoms, and those with Pr, Nd or a noble gas.", "properties": {"valence offset": {"bar": "missed, with a mean error in a change of 0.92 eV, against a bar of 0.35 and 1.76 for predicting no change", "least_change_taken_as_resolved": "0.95 eV"}, "conduction offset": {"bar": "missed, with a mean error in a change of 0.70 eV, against a bar of 0.35 and 1.42 for predicting no change", "least_change_taken_as_resolved": "0.95 eV"}}}, "warnings": ["Nothing tests how far the two crystals would react in time, or whether this interface could be grown. Other faces, endings or oxygen contents can give very different values."], "caution": "Some of these results are doubtful; see the notes after them.", "substrate": {"formula": "GeO2", "space_group": "P4_2/mnm", "lattice_lengths_A": [4.4, 4.4, 2.875], "face": "(100)", "cells_in_the_ending": 1, "outer_planes_before_relaxing": "O, Ge at 0.9 Å, O at 1.7 Å, O at 2.2 Å", "on_the_relaxed_bare_face": "each element's outermost atom lies at a depth of 0.0 Å for O and 1.0 Å for Ge", "hse06_gap_eV": 3.75, "r2scan_rvv10_gap_without_spin_orbit_coupling_eV": 2.51, "spin_orbit_coupling_included": true, "bare_ionisation_energy_eV": 9.57, "bare_electron_affinity_eV": 5.82}, "film": {"formula": "Y3GaO6", "space_group": "Cmc2_1", "lattice_lengths_A": [8.82, 11.061, 5.396], "face": "(110)", "cells_in_the_ending": 1, "outer_planes_before_relaxing": "O, YO at 0.4 Å, GaO at 1.1 Å, YO at 1.9 Å", "on_the_relaxed_bare_face": "each element's outermost atom lies at a depth of 0.0 Å for O, 0.2 Å for Y and 0.7 Å for Ga", "note": "The lattice lengths are the unstrained crystal's, and the bare levels the strained film's.", "hse06_gap_eV": 5.43, "r2scan_rvv10_gap_without_spin_orbit_coupling_eV": 4.34, "spin_orbit_coupling_included": true, "bare_ionisation_energy_eV": 6.27, "bare_electron_affinity_eV": 0.83}, "fit": "1 cell of Y₃GaO₆(110) on 3 of GeO₂(100), with [001] along [01-1], in 37.9 Å² and 132 atoms; the film is strained by +4.3% and −4.6% in the plane and +0.3% along its normal", "values": {"valence_offset_eV": 0.35, "conduction_offset_eV": 2.04, "work_of_separation_J_per_m2": 1.33, "shortest_distance_across_A": 1.88, "interface_dipole_eV": -2.95, "alignment": "staggered (type II), with the lower conduction edge in GeO₂ and the higher valence edge in Y₃GaO₆"}, "standard_errors": {}, "definitions": {"valence_offset_eV": "The film's valence edge less the substrate's.", "conduction_offset_eV": "The film's conduction edge less the substrate's.", "work_of_separation_J_per_m2": "The energy to part the interface into two relaxed slabs, with the film still strained.", "shortest_distance_across_A": "The shortest distance between an atom of the substrate and one of the film.", "interface_dipole_eV": "How far joining raises the film's levels against the substrate's, from where a common vacuum level puts them."}, "search": ["the learned potential PET-MAD, with D3's dispersion, relaxed 32 placings, and has a work of separation of 1.31 J/m² for this one", "GeO₂ ends, before relaxing and in one cell of its face, in O, Ge at 0.9 Å, O at 1.7 Å, O at 2.2 Å", "Y₃GaO₆ ends, before relaxing and in one cell of its face, in O, YO at 0.4 Å, GaO at 1.1 Å, YO at 1.9 Å"], "other_endings": [], "bonding": "shortest distance across 1.88 Å (O–Ge, the film's atom first); contacts within 1.17 times their covalent radii and 0.7 Å of both atoms' shortest: O–Ge 5.3 per nm² at 1.88–1.90 Å, Y–O 7.9 per nm² at 2.10–2.66 Å", "structure": {"cell_A": [[2.875, 4.4, 0.0], [-5.751, 4.4, 0.0], [0.0, 0.0, 51.2]], "symbols": "O Ge O O Ge O O Ge O O Ge O O Ge O O Ge O O Ge O O Ge O O Ge O O Ge O O Ge O O Ge O O Ge O O Ge O O Ge O O Ge O O Ge O O Ge O O Ge O O Ge O O Ge O O Ge O O Ge O O Ge O O Y O Ga O Y O O Y O O Y O O Y O Ga O Y O O Y O Ga O Y O O Y O O Y O O Y O Ga O Y O O Y O Ga O Y O O Y O O Y O O Y O Ga O Y O", "substrate_atoms": 72, "positions_from_the_learned_potential_A": [[-2.88, 6.0, 6.57], [-1.44, 6.52, 7.54], [-2.88, 7.6, 8.32], [-1.44, 5.32, 8.93], [-2.88, 4.4, 9.74], [-4.31, 3.54, 10.59], [-2.88, 5.74, 11.09], [-1.44, 6.6, 11.95], [-2.88, 7.46, 12.8], [-1.44, 5.26, 13.29], [-2.88, 4.4, 14.15], [-4.31, 3.54, 15.0], [-2.88, 5.74, 15.49], [-1.44, 6.6, 16.35], [-2.88, 7.46, 17.2], [-1.44, 5.26, 17.69], [-2.88, 4.4, 18.55], [-4.3, 3.53, 19.39], [-2.87, 5.7, 19.92], [-1.42, 6.55, 20.76], [-2.86, 7.49, 21.42], [-1.47, 5.34, 22.3], [-2.9, 4.34, 23.19], [-4.55, 3.66, 23.79], [-0.0, 1.6, 6.57], [-4.31, 6.52, 7.54], [0.0, 3.2, 8.32], [-4.31, 5.32, 8.93], [0.0, 0.0, 9.74], [1.44, 3.54, 10.59], [-0.0, 1.34, 11.09], [1.44, 2.2, 11.95], [-0.0, 3.06, 12.8], [-4.31, 5.26, 13.29], [0.0, 0.0, 14.15], [1.44, 3.54, 15.0], [0.0, 1.34, 15.49], [1.44, 2.2, 16.35], [-0.0, 3.06, 17.2], [-4.31, 5.26, 17.69], [0.0, 0.0, 18.55], [1.43, 3.53, 19.37], [-0.03, 1.33, 19.94], [1.41, 2.2, 20.71], [-0.0, 3.18, 21.56], [-4.3, 5.4, 22.17], [-2.87, 8.77, 22.62], [1.51, 3.51, 23.54], [-0.0, 6.0, 6.57], [-1.44, 2.12, 7.54], [-2.88, 3.2, 8.32], [1.44, 5.32, 8.93], [0.0, 4.4, 9.74], [-1.44, 3.54, 10.59], [-0.0, 5.74, 11.09], [-1.44, 2.2, 11.95], [-2.88, 3.06, 12.8], [1.44, 5.26, 13.29], [0.0, 4.4, 14.15], [-1.44, 3.54, 15.0], [-0.0, 5.74, 15.49], [-1.44, 2.2, 16.35], [-2.88, 3.06, 17.2], [1.44, 5.26, 17.69], [0.0, 4.4, 18.55], [-1.44, 3.55, 19.4], [0.02, 5.74, 19.96], [-1.44, 2.3, 20.8], [-2.91, 3.11, 21.68], [1.46, 5.44, 22.19], [0.01, 4.44, 23.08], [-1.36, 3.54, 24.01], [0.12, 0.21, 44.63], [-1.11, 2.02, 44.36], [-3.13, 2.64, 44.39], [-3.95, 4.22, 43.93], [-2.96, 5.7, 43.58], [1.97, 3.3, 42.97], [-0.3, 3.48, 43.1], [1.32, 5.48, 42.52], [-0.95, 5.73, 42.44], [-4.59, 3.55, 42.22], [-4.28, 6.61, 41.08], [-0.88, 2.45, 40.92], [-1.72, 4.56, 40.71], [-0.13, 6.65, 40.4], [-3.84, 4.34, 40.29], [-0.29, 0.38, 39.67], [1.8, 3.14, 39.52], [0.05, 3.29, 38.9], [-0.87, 5.42, 38.79], [-3.33, 6.11, 38.47], [-4.15, 3.43, 37.93], [0.2, 1.3, 37.59], [-1.99, 1.64, 37.42], [-2.65, 3.28, 36.84], [-1.55, 4.73, 36.7], [-2.62, 6.8, 36.14], [0.9, 2.57, 35.95], [2.67, 4.53, 35.73], [0.4, 4.73, 35.44], [-3.38, 2.65, 35.26], [-2.98, 5.65, 34.2], [0.43, 1.47, 34.02], [-0.46, 3.6, 33.73], [1.17, 5.67, 33.5], [-2.57, 3.37, 33.32], [-4.75, 3.8, 32.74], [-2.67, 6.56, 32.61], [1.33, 2.31, 31.99], [0.41, 4.44, 31.87], [-2.05, 5.13, 31.55], [-2.87, 2.45, 31.02], [-4.27, 4.72, 30.67], [-0.71, 0.66, 30.51], [-1.38, 2.29, 29.91], [-0.31, 3.75, 29.76], [-1.3, 5.81, 29.02], [-3.51, 5.9, 28.97], [-1.86, 7.94, 28.94], [1.64, 3.68, 28.56], [-2.06, 1.62, 28.32], [-1.66, 4.3, 27.11], [-4.01, 4.68, 27.18], [0.87, 2.47, 26.73], [2.47, 4.64, 26.72], [-1.32, 2.2, 26.28], [-1.28, 6.95, 26.45], [-1.26, 5.3, 25.6], [-2.96, 5.33, 24.79], [-3.3, 7.42, 25.35], [0.29, 5.44, 24.67]], "relaxed_positions_A": [[-2.88, 6.0, 6.57], [-1.44, 6.52, 7.54], [-2.88, 7.6, 8.32], [-1.44, 5.32, 8.93], [-2.88, 4.4, 9.74], [-4.31, 3.54, 10.59], [-2.88, 5.74, 11.09], [-1.44, 6.6, 11.95], [-2.88, 7.46, 12.8], [-1.44, 5.26, 13.29], [-2.88, 4.4, 14.15], [-4.31, 3.54, 15.0], [-2.88, 5.74, 15.49], [-1.44, 6.6, 16.35], [-2.88, 7.46, 17.2], [-1.44, 5.26, 17.69], [-2.88, 4.4, 18.55], [-4.3, 3.52, 19.38], [-2.87, 5.7, 19.91], [-1.42, 6.55, 20.76], [-2.86, 7.49, 21.41], [-1.47, 5.34, 22.29], [-2.9, 4.34, 23.18], [-4.54, 3.65, 23.78], [-0.0, 1.6, 6.57], [-4.31, 6.52, 7.54], [0.0, 3.2, 8.32], [-4.31, 5.32, 8.93], [0.0, 0.0, 9.74], [1.44, 3.54, 10.59], [-0.0, 1.34, 11.09], [1.44, 2.2, 11.95], [0.0, 3.06, 12.8], [-4.31, 5.26, 13.29], [0.0, 0.0, 14.15], [1.44, 3.54, 15.0], [0.0, 1.34, 15.49], [1.44, 2.2, 16.35], [0.0, 3.06, 17.2], [-4.31, 5.26, 17.69], [0.0, 0.0, 18.55], [1.43, 3.52, 19.36], [-0.02, 1.33, 19.93], [1.41, 2.2, 20.71], [-0.0, 3.17, 21.55], [-4.3, 5.4, 22.16], [-2.87, 8.77, 22.62], [1.51, 3.5, 23.52], [-0.0, 6.0, 6.57], [-1.44, 2.12, 7.54], [-2.88, 3.2, 8.32], [1.44, 5.32, 8.93], [0.0, 4.4, 9.74], [-1.44, 3.54, 10.59], [-0.0, 5.74, 11.09], [-1.44, 2.2, 11.95], [-2.88, 3.06, 12.8], [1.44, 5.26, 13.29], [0.0, 4.4, 14.15], [-1.44, 3.54, 15.0], [0.0, 5.74, 15.49], [-1.44, 2.2, 16.35], [-2.88, 3.06, 17.2], [1.44, 5.26, 17.69], [0.0, 4.4, 18.55], [-1.44, 3.54, 19.39], [0.02, 5.74, 19.95], [-1.44, 2.3, 20.79], [-2.91, 3.1, 21.66], [1.46, 5.43, 22.18], [0.01, 4.43, 23.08], [-1.37, 3.52, 23.99], [0.12, 0.2, 44.64], [-1.11, 2.01, 44.37], [-3.13, 2.63, 44.4], [-3.95, 4.21, 43.94], [-2.96, 5.69, 43.59], [1.97, 3.3, 42.98], [-0.29, 3.47, 43.11], [1.32, 5.47, 42.52], [-0.95, 5.72, 42.45], [-4.58, 3.55, 42.23], [-4.28, 6.6, 41.09], [-0.87, 2.45, 40.93], [-1.71, 4.55, 40.72], [-0.13, 6.65, 40.41], [-3.84, 4.33, 40.29], [-0.29, 0.37, 39.68], [1.8, 3.13, 39.53], [0.05, 3.28, 38.91], [-0.87, 5.42, 38.8], [-3.33, 6.1, 38.48], [-4.15, 3.43, 37.94], [0.2, 1.29, 37.59], [-1.98, 1.64, 37.43], [-2.64, 3.28, 36.85], [-1.55, 4.72, 36.7], [-2.62, 6.79, 36.14], [0.9, 2.57, 35.96], [2.67, 4.53, 35.74], [0.41, 4.73, 35.44], [-3.38, 2.65, 35.27], [-2.98, 5.65, 34.21], [0.43, 1.46, 34.03], [-0.46, 3.6, 33.74], [1.17, 5.66, 33.51], [-2.57, 3.36, 33.33], [-4.75, 3.79, 32.75], [-2.67, 6.55, 32.61], [1.33, 2.3, 31.99], [0.41, 4.44, 31.88], [-2.05, 5.13, 31.56], [-2.87, 2.45, 31.02], [-4.27, 4.71, 30.67], [-0.7, 0.66, 30.51], [-1.38, 2.29, 29.93], [-0.3, 3.74, 29.77], [-1.3, 5.81, 29.08], [-3.51, 5.9, 28.98], [-1.86, 7.93, 28.94], [1.65, 3.68, 28.57], [-2.08, 1.63, 28.33], [-1.66, 4.32, 27.12], [-4.0, 4.69, 27.19], [0.87, 2.47, 26.73], [2.47, 4.65, 26.73], [-1.33, 2.21, 26.3], [-1.28, 6.98, 26.43], [-1.26, 5.32, 25.61], [-2.95, 5.34, 24.77], [-3.31, 7.44, 25.36], [0.29, 5.42, 24.67]], "largest_force_eV_per_A": 0.066}, "notes_on_the_results": {"warnings": ["The joined cell has rearranged, moving an atom of O in Y₃GaO₆ by 1.7 Å, and another search could end elsewhere."]}, "run_times": ["structure search with the learned potential PET-MAD and D3 (132 atoms): 358 s on 16 vCPUs (Intel Xeon).", "r²SCAN+rVV10 potentials and edges of a bulk crystal in our DFT code, 2 runs (6 to 20 atoms): 4 to 9 s each on 16 vCPUs (AMD EPYC).", "HSE06 band edges of a bulk crystal in our DFT code (6 atoms): 5 s on 16 vCPUs (AMD EPYC).", "HSE06 band edges of a bulk crystal in our DFT code (20 atoms): 7 s on 60 vCPUs (AMD EPYC).", "r²SCAN+rVV10 relaxation of a slab in our DFT code, 3 runs (60 to 132 atoms): 46 to 359 s each on 16 vCPUs (AMD EPYC, Intel Xeon).", "r²SCAN+rVV10 single point of a slab in our DFT code, 3 runs (60 to 132 atoms): 56 to 152 s each on 16 vCPUs (Intel Xeon)."]}